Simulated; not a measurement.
{"material": "I-42d CuBSe₂(101) on P4₂/nmc HfO₂(100)", "family": "junctions of semiconductors and insulators", "design": {"substrate": "HfO2 P4_2/nmc", "film": "CuBSe2", "fit": 1}, "method": "One abrupt interface between two stoichiometric slabs in vacuum, at 0 K, with the film strained to the substrate. Indices are on the axes of each space group's standard setting. Each crystal was relaxed beforehand in r²SCAN+rVV10 in VASP. The learned potential PET-MAD ranked its faces and endings, and with D3 chose the arrangement, and but for magnetic metals and some other magnets set the film's thinning and inner displacements and each slab's far face, which DFT holds as they are. r²SCAN+rVV10 in our DFT code (PAW, 480 eV, dipole correction) relaxed up to 6 Å on each side of the interface, and the same atoms of each slab alone, for up to three pairs of endings. The values are those of the pair with the highest work of separation less the cost of its two cuts, which is the potential's less what the bare slabs gain in DFT. Band edges are those of the unstrained bulk crystals in HSE06, plus any spin–orbit shift from r²SCAN in VASP, lined up by the atoms' potentials in each slab's middle, and followed to the interface along any field there.", "check_against_measurements": {"summary": "The valence offsets were compared with published measurements on 103 pairs, whatever face was measured, and the conduction offsets on 40, many of them derived from measured gaps. They were 0.91 and 0.93 eV off (root mean square). Half of the valence offsets were within 0.38 eV, but 19 missed by over 1 eV, and the worst by 3.9 eV. Sorted afterwards, those with a face that is said to be made neutral by a partly filled plane, or with a warning of a field, did no better than predicting no change, and those with a gap of over 6 eV were about 1.2 eV off. The work and the dipole are unchecked. About a fifth of the library was added after this comparison: most of its magnets, ordered alloys and semimetals, every crystal of over 24 atoms, and those with Pr, Nd or a noble gas.", "properties": {"valence offset": {"bar": "missed, with a mean error in a change of 0.92 eV, against a bar of 0.35 and 1.76 for predicting no change", "least_change_taken_as_resolved": "0.95 eV"}, "conduction offset": {"bar": "missed, with a mean error in a change of 0.70 eV, against a bar of 0.35 and 1.42 for predicting no change", "least_change_taken_as_resolved": "0.95 eV"}}}, "known_limit": "Our DFT code often warns that a k-mesh, which is shifted off Γ, lacks the crystal's symmetry. For 107 bulk crystals with that warning, the HSE06 gaps were within 0.1 eV of VASP's. Its effect on the slabs is untested.", "warnings": ["Nothing tests how far the two crystals would react in time, or whether this interface could be grown. Other faces, endings or oxygen contents can give very different values."], "caution": "Some of these results are doubtful; see the notes after them.", "substrate": {"formula": "HfO2", "space_group": "P4_2/nmc", "lattice_lengths_A": [3.564, 3.564, 5.152], "face": "(100)", "cells_in_the_ending": 1, "outer_planes_before_relaxing": "HfO₂, HfO₂ at 1.8 Å", "on_the_relaxed_bare_face": "each element's outermost atom lies at a depth of 0.0 Å for O and 0.3 Å for Hf", "hse06_gap_eV": 6.3, "r2scan_rvv10_gap_without_spin_orbit_coupling_eV": 5.16, "spin_orbit_coupling_included": true, "bare_ionisation_energy_eV": 7.17, "bare_electron_affinity_eV": 0.87}, "film": {"formula": "CuBSe2", "space_group": "I-42d", "lattice_lengths_A": [5.273, 5.273, 9.643], "face": "(101)", "cells_in_the_ending": 1, "outer_planes_before_relaxing": "Cu, Se at 0.6 Å, Cu at 1.2 Å, Se at 1.9 Å", "on_the_relaxed_bare_face": "each element's outermost atom lies at a depth of 0.0 Å for Se, 0.3 Å for Cu and 1.9 Å for B", "note": "The lattice lengths are the unstrained crystal's, and the bare levels the strained film's.", "hse06_gap_eV": 2.34, "r2scan_rvv10_gap_without_spin_orbit_coupling_eV": 1.66, "spin_orbit_coupling_included": true, "bare_ionisation_energy_eV": 5.17, "bare_electron_affinity_eV": 2.82}, "fit": "2 cells of CuBSe₂(101) on 3 of HfO₂(100), with [010] along [001], in 55.1 Å² and 163 atoms; the film is strained by −2.3% and −2.7% in the plane and +2.0% along its normal", "values": {"valence_offset_eV": 3.01, "conduction_offset_eV": -0.95, "work_of_separation_J_per_m2": 0.83, "shortest_distance_across_A": 1.94, "interface_dipole_eV": 1.0, "alignment": "straddling (type I), with the lower conduction edge in CuBSe₂ and the higher valence edge in CuBSe₂"}, "standard_errors": {}, "definitions": {"valence_offset_eV": "The film's valence edge less the substrate's.", "conduction_offset_eV": "The film's conduction edge less the substrate's.", "work_of_separation_J_per_m2": "The energy to part the interface into two relaxed slabs, with the film still strained.", "shortest_distance_across_A": "The shortest distance between an atom of the substrate and one of the film.", "interface_dipole_eV": "How far joining raises the film's levels against the substrate's, from where a common vacuum level puts them."}, "search": ["the learned potential PET-MAD, with D3's dispersion, relaxed 32 placings of 2 pairs of endings, and has a work of separation of 0.90 J/m² for this one", "HfO₂ ends, before relaxing and in one cell of its face, in HfO₂, HfO₂ at 1.8 Å", "CuBSe₂ ends, before relaxing and in one cell of its face, in Cu, Se at 0.6 Å, Cu at 1.2 Å, Se at 1.9 Å"], "other_endings": ["in the same DFT with CuBSe₂ ending in Se, B at 0.4 Å, Se at 0.9 Å, B at 1.5 Å, which ranks 0.43 J/m² behind: valence offset +1.18 eV, conduction offset −2.78 eV, dipole −0.36 eV and work of separation 0.40 J/m², with a bare ionisation energy of 5.64 eV for CuBSe₂ and Se–Hf nearest across (its joined cell's furthest atom, of B, moved 0.78 Å)"], "bonding": "shortest distance across 1.94 Å (Cu–O, the film's atom first); contacts within 1.17 times their covalent radii and 0.7 Å of both atoms' shortest: Cu–O 3.6 per nm² at 1.94–1.95 Å, Se–Hf 1.8 per nm² at 2.92 Å, Cu–Hf 1.8 per nm² at 3.57 Å", "structure": {"cell_A": [[0.0, 5.152, 0.0], [-10.693, 0.0, 0.0], [0.0, 0.0, 51.2]], "symbols": "Hf O O Hf O O Hf O O Hf O O Hf O O Hf O O Hf O O Hf O O Hf O O Hf O O Hf O O Hf O O Hf O O Hf O O Hf O O Hf O O Hf O O Hf O O Hf O O Hf O O Hf O O Hf O O Hf O O Hf O O Hf O O Hf O O Hf O O Hf O O Hf O O Hf O O Hf O O Hf O O Hf O O Se B Se B Se Cu Se Cu Se B Se B Se Cu Se Cu Se B Se B Se Cu Se Cu Se B Se B Se Cu Se Cu Se B Se B Se Cu Se Cu Se B Se B Se Cu Se Cu Se B Se B Se Cu Se Cu Se B Se B Se Cu Se Cu", "substrate_atoms": 99, "positions_from_the_learned_potential_A": [[-7.13, 2.05, 7.0], [-5.35, 0.91, 6.66], [-5.35, 3.34, 6.73], [-5.35, 4.68, 8.27], [-7.13, 0.69, 8.51], [-7.13, 3.31, 8.56], [-7.13, 2.52, 10.49], [-5.35, 1.57, 10.48], [-5.35, 4.14, 10.33], [-5.35, 0.0, 12.17], [-7.13, 1.04, 12.17], [-7.13, 3.61, 12.17], [-7.13, 2.58, 13.95], [-5.35, 1.54, 13.95], [-5.35, 4.11, 13.95], [-5.35, 0.0, 15.73], [-7.13, 1.04, 15.73], [-7.13, 3.61, 15.73], [-7.13, 2.58, 17.51], [-5.35, 1.54, 17.51], [-5.35, 4.11, 17.51], [-5.35, 0.0, 19.3], [-7.13, 1.04, 19.3], [-7.13, 3.61, 19.3], [-7.13, 2.54, 21.0], [-5.36, 1.56, 21.01], [-5.34, 4.13, 21.13], [-5.36, 4.86, 23.07], [-7.11, 0.85, 23.01], [-7.12, 3.44, 22.9], [-7.19, 2.29, 24.57], [-5.36, 1.15, 24.9], [-5.25, 3.61, 24.65], [-3.56, 2.05, 7.0], [-1.78, 0.91, 6.66], [-1.78, 3.34, 6.73], [-1.78, 4.68, 8.27], [-3.56, 0.69, 8.51], [-3.57, 3.31, 8.56], [-3.56, 2.52, 10.49], [-1.78, 1.57, 10.48], [-1.78, 4.14, 10.33], [-1.78, 0.0, 12.17], [-3.56, 1.04, 12.17], [-3.56, 3.61, 12.17], [-3.56, 2.58, 13.95], [-1.78, 1.54, 13.95], [-1.78, 4.11, 13.95], [-1.78, 0.0, 15.73], [-3.56, 1.04, 15.73], [-3.56, 3.61, 15.73], [-3.56, 2.58, 17.51], [-1.78, 1.54, 17.51], [-1.78, 4.11, 17.51], [-1.78, 0.0, 19.3], [-3.56, 1.04, 19.3], [-3.56, 3.61, 19.3], [-3.56, 2.53, 20.99], [-1.79, 1.51, 21.12], [-1.78, 4.11, 21.07], [-1.78, 4.9, 23.02], [-3.67, 0.87, 22.93], [-3.47, 3.46, 22.85], [-3.57, 2.28, 24.47], [-1.77, 1.24, 24.46], [-1.82, 3.68, 24.78], [-0.0, 2.05, 7.0], [-8.91, 0.91, 6.66], [-8.91, 3.34, 6.73], [-8.91, 4.68, 8.27], [-10.69, 0.69, 8.51], [-0.0, 3.31, 8.56], [-10.69, 2.52, 10.49], [-8.91, 1.57, 10.48], [-8.91, 4.14, 10.33], [-8.91, 0.0, 12.17], [0.0, 1.04, 12.17], [0.0, 3.61, 12.17], [0.0, 2.58, 13.95], [-8.91, 1.54, 13.95], [-8.91, 4.11, 13.95], [-8.91, 0.0, 15.73], [0.0, 1.04, 15.73], [0.0, 3.61, 15.73], [0.0, 2.58, 17.51], [-8.91, 1.54, 17.51], [-8.91, 4.11, 17.51], [-8.91, 0.0, 19.3], [0.0, 1.04, 19.3], [0.0, 3.61, 19.3], [-0.0, 2.53, 21.0], [-8.9, 1.57, 21.01], [-8.91, 4.14, 21.13], [-8.88, 4.87, 23.1], [-10.61, 0.85, 22.89], [-0.09, 3.45, 22.87], [-10.64, 2.23, 24.45], [-8.91, 1.12, 24.81], [-8.97, 3.58, 24.64], [-8.53, 1.53, 44.54], [-7.06, 2.5, 43.67], [-5.28, 1.67, 43.82], [-9.07, 0.21, 43.08], [-7.4, 4.15, 42.67], [-5.62, 0.32, 41.89], [-4.06, 3.82, 41.3], [-7.72, 2.81, 40.76], [-5.97, 1.51, 39.89], [-4.42, 2.79, 39.54], [-8.11, 4.29, 38.95], [-6.47, 0.22, 38.36], [-4.92, 4.08, 38.01], [-8.53, 2.83, 37.15], [-6.88, 1.26, 36.59], [-5.22, 2.84, 36.04], [-8.84, 4.08, 35.18], [-7.29, 0.22, 34.83], [-5.65, 4.29, 34.23], [-4.01, 0.22, 33.64], [-7.8, 1.5, 33.29], [-6.06, 2.83, 32.43], [-4.4, 1.26, 31.87], [-8.08, 0.28, 31.29], [-6.33, 4.07, 30.47], [-4.8, 0.21, 30.1], [-8.49, 1.72, 29.47], [-6.8, 2.81, 28.92], [-5.3, 1.46, 28.53], [-8.75, 0.06, 27.84], [-7.23, 3.63, 27.13], [-5.8, 0.16, 26.5], [-3.18, 4.11, 44.54], [-1.71, 5.08, 43.67], [-10.63, 4.25, 43.82], [-3.73, 2.78, 43.08], [-2.05, 1.57, 42.67], [-0.27, 2.9, 41.89], [-9.4, 1.24, 41.3], [-2.38, 0.23, 40.76], [-0.62, 4.08, 39.89], [-9.76, 0.22, 39.54], [-2.76, 1.71, 38.95], [-1.12, 2.8, 38.36], [-10.26, 1.5, 38.01], [-3.18, 0.26, 37.15], [-1.53, 3.83, 36.59], [-10.57, 0.26, 36.04], [-3.49, 1.5, 35.18], [-1.94, 2.79, 34.83], [-0.3, 1.71, 34.23], [-9.36, 2.8, 33.64], [-2.46, 4.08, 33.29], [-0.72, 0.26, 32.43], [-9.73, 3.85, 31.86], [-2.78, 2.87, 31.31], [-0.98, 1.57, 30.56], [-10.13, 2.81, 30.09], [-3.12, 4.35, 29.5], [-1.45, 0.36, 29.02], [-10.68, 4.12, 28.57], [-3.34, 2.61, 27.95], [-1.72, 1.13, 27.14], [-1.46, 3.73, 26.66]], "relaxed_positions_A": [[-7.13, 2.05, 7.0], [-5.35, 0.91, 6.66], [-5.35, 3.34, 6.73], [-5.35, 4.68, 8.27], [-7.13, 0.69, 8.51], [-7.13, 3.31, 8.56], [-7.13, 2.52, 10.49], [-5.35, 1.57, 10.48], [-5.35, 4.14, 10.33], [-5.35, 0.0, 12.17], [-7.13, 1.04, 12.17], [-7.13, 3.61, 12.17], [-7.13, 2.58, 13.95], [-5.35, 1.54, 13.95], [-5.35, 4.11, 13.95], [-5.35, 0.0, 15.73], [-7.13, 1.04, 15.73], [-7.13, 3.61, 15.73], [-7.13, 2.58, 17.51], [-5.35, 1.54, 17.51], [-5.35, 4.11, 17.51], [-5.35, 0.0, 19.3], [-7.13, 1.04, 19.3], [-7.13, 3.61, 19.3], [-7.13, 2.55, 21.0], [-5.36, 1.58, 20.97], [-5.34, 4.14, 21.13], [-5.37, 4.82, 23.1], [-7.11, 0.85, 22.99], [-7.14, 3.43, 22.9], [-7.18, 2.25, 24.56], [-5.34, 1.04, 24.9], [-5.29, 3.5, 24.61], [-3.56, 2.05, 7.0], [-1.78, 0.91, 6.66], [-1.78, 3.34, 6.73], [-1.78, 4.68, 8.27], [-3.56, 0.69, 8.51], [-3.57, 3.31, 8.56], [-3.56, 2.52, 10.49], [-1.78, 1.57, 10.48], [-1.78, 4.14, 10.33], [-1.78, 0.0, 12.17], [-3.56, 1.04, 12.17], [-3.56, 3.61, 12.17], [-3.56, 2.58, 13.95], [-1.78, 1.54, 13.95], [-1.78, 4.11, 13.95], [-1.78, 0.0, 15.73], [-3.56, 1.04, 15.73], [-3.56, 3.61, 15.73], [-3.56, 2.58, 17.51], [-1.78, 1.54, 17.51], [-1.78, 4.11, 17.51], [-1.78, 0.0, 19.3], [-3.56, 1.04, 19.3], [-3.56, 3.61, 19.3], [-3.57, 2.52, 21.0], [-1.79, 1.52, 21.07], [-1.78, 4.12, 21.07], [-1.78, 4.86, 23.04], [-3.68, 0.86, 22.9], [-3.48, 3.46, 22.86], [-3.58, 2.23, 24.45], [-1.78, 1.2, 24.45], [-1.81, 3.65, 24.78], [-0.0, 2.05, 7.0], [-8.91, 0.91, 6.66], [-8.91, 3.34, 6.73], [-8.91, 4.68, 8.27], [-10.69, 0.69, 8.51], [-0.0, 3.31, 8.56], [-10.69, 2.52, 10.49], [-8.91, 1.57, 10.48], [-8.91, 4.14, 10.33], [-8.91, 0.0, 12.17], [0.0, 1.04, 12.17], [0.0, 3.61, 12.17], [0.0, 2.58, 13.95], [-8.91, 1.54, 13.95], [-8.91, 4.11, 13.95], [-8.91, 0.0, 15.73], [0.0, 1.04, 15.73], [0.0, 3.61, 15.73], [0.0, 2.58, 17.51], [-8.91, 1.54, 17.51], [-8.91, 4.11, 17.51], [-8.91, 0.0, 19.3], [0.0, 1.04, 19.3], [0.0, 3.61, 19.3], [-0.0, 2.52, 21.0], [-8.9, 1.58, 20.99], [-8.91, 4.14, 21.13], [-8.89, 4.84, 23.11], [-10.61, 0.84, 22.86], [-0.07, 3.45, 22.88], [-10.64, 2.19, 24.45], [-8.92, 1.07, 24.8], [-8.95, 3.52, 24.64], [-8.51, 1.56, 44.55], [-7.04, 2.53, 43.68], [-5.26, 1.7, 43.83], [-9.06, 0.24, 43.09], [-7.38, 4.18, 42.68], [-5.6, 0.35, 41.9], [-4.04, 3.85, 41.31], [-7.71, 2.84, 40.77], [-5.95, 1.54, 39.9], [-4.4, 2.82, 39.55], [-8.09, 4.32, 38.96], [-6.45, 0.25, 38.37], [-4.9, 4.11, 38.02], [-8.51, 2.86, 37.16], [-6.86, 1.29, 36.6], [-5.21, 2.87, 36.05], [-8.82, 4.11, 35.19], [-7.27, 0.25, 34.84], [-5.63, 4.32, 34.24], [-3.99, 0.25, 33.65], [-7.79, 1.53, 33.3], [-6.05, 2.86, 32.44], [-4.38, 1.3, 31.89], [-8.09, 0.33, 31.29], [-6.34, 4.11, 30.5], [-4.8, 0.24, 30.14], [-8.49, 1.75, 29.47], [-6.81, 2.86, 28.94], [-5.29, 1.51, 28.59], [-8.73, 0.09, 27.84], [-7.18, 3.66, 27.12], [-5.78, 0.27, 26.62], [-3.17, 4.14, 44.55], [-1.7, 5.11, 43.68], [-10.61, 4.28, 43.83], [-3.71, 2.81, 43.09], [-2.04, 1.6, 42.68], [-0.25, 2.93, 41.9], [-9.38, 1.27, 41.31], [-2.36, 0.26, 40.77], [-0.6, 4.11, 39.9], [-9.75, 0.25, 39.55], [-2.74, 1.74, 38.96], [-1.11, 2.83, 38.37], [-10.25, 1.53, 38.02], [-3.16, 0.29, 37.16], [-1.51, 3.86, 36.6], [-10.55, 0.29, 36.05], [-3.47, 1.53, 35.19], [-1.92, 2.82, 34.84], [-0.28, 1.74, 34.24], [-9.34, 2.83, 33.65], [-2.44, 4.11, 33.3], [-0.7, 0.29, 32.44], [-9.71, 3.88, 31.87], [-2.76, 2.9, 31.31], [-0.97, 1.59, 30.55], [-10.13, 2.84, 30.1], [-3.13, 4.38, 29.53], [-1.46, 0.38, 29.01], [-10.68, 4.14, 28.56], [-3.35, 2.65, 27.99], [-1.76, 1.12, 27.13], [-1.45, 3.56, 26.7]], "largest_force_eV_per_A": 0.067}, "notes_on_the_results": {"warnings": ["The joined cell has rearranged, moving an atom of Cu in CuBSe₂ by 1.4 Å, and another search could end elsewhere."]}, "run_times": ["structure search with the learned potential PET-MAD and D3 (163 atoms): 322 s on 16 vCPUs (Intel Xeon).", "r²SCAN+rVV10 potentials and edges of a bulk crystal in our DFT code, 2 runs (6 to 8 atoms): 4 to 9 s each on 16 vCPUs (AMD EPYC).", "HSE06 band edges of a bulk crystal in our DFT code, 2 runs (6 to 8 atoms): 7 to 15 s each on 16 vCPUs (AMD EPYC).", "r²SCAN+rVV10 relaxation of a slab in our DFT code, 5 runs (64 to 163 atoms): 81 to 1,268 s each on 16 vCPUs (AMD EPYC).", "r²SCAN+rVV10 single point of a slab in our DFT code, 5 runs (64 to 163 atoms): 39 to 293 s each on 16 vCPUs (AMD EPYC, Intel Xeon)."]}